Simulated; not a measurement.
{"material": "R-3m PdCoO₂(0001) on Ibam SiS₂(100)", "family": "metals on semiconductors and insulators", "design": {"substrate": "SiS2", "film": "PdCoO2", "fit": 1}, "method": "One abrupt interface between two stoichiometric slabs in vacuum, at 0 K, with the film strained to the substrate. Indices are on the axes of each space group's standard setting. Each crystal was relaxed beforehand in r²SCAN+rVV10 in VASP. The learned potential PET-MAD ranked its faces and endings, and with D3 chose the arrangement, and but for magnetic metals and some other magnets set the film's thinning and inner displacements and each slab's far face, which DFT holds as they are. r²SCAN+rVV10 in our DFT code (PAW, 480 eV, dipole correction) relaxed up to 6 Å on each side of the interface, and the same atoms of each slab alone, for up to three pairs of endings. The values are those of the pair with the highest work of separation less the cost of its two cuts, which is the potential's less what the bare slabs gain in DFT. Band edges are those of the unstrained bulk crystals in HSE06, plus any spin–orbit shift from r²SCAN in VASP, lined up by the atoms' potentials in each slab's middle, and followed to the interface along any field there.", "check_against_measurements": {"summary": "The barriers were compared with published measurements on 249 pairs, whatever face was measured and with a pair's two barriers related by its measured gap, and were 0.45 eV off for electrons and 0.53 for holes (root mean square), with the largest misses on wide gaps. Their differences between two substrates under one metal beat predicting none, though for electrons only narrowly without the gaps of over 5 eV, but those between two metals on one substrate didn't: they were 0.44 eV off against 0.38, though 70% of those measured at 0.2 eV or more had the right sign. The works were compared with those of 62 pairs, mostly from liquid drops on ceramics or glass and then raised by 28% (the median by which the solid metals' calculated surface energies exceed their liquids' measured surface tensions), and were 0.76 J/m² too high on average, most of all on nitrides, SiC and diamond, and their differences were worse than predicting none (1.04 against 0.54 J/m²). The dipole is unchecked. Where two metals' barriers were calculated to differ by 0.65 eV or more, the measured difference was typically a third of that, so a ranking of metals is the calculation's, and may not hold in real contacts. The 25 electron barriers that were calculated at 0.6 eV or less, with 1.5 eV or more for holes, were 0.5 eV too low on average. About a fifth of the library was added after this comparison: most of its magnets, ordered alloys and semimetals, every crystal of over 24 atoms, and those with Pr, Nd or a noble gas. Eleven electron barriers with those metals, seven of them Cr's, were then 0.77 eV off, or 0.43 without Cr on BN, which was 2.2 eV too low. Three more were stopped unfinished.", "properties": {"electron barrier": {"bar": "missed, with an error in a change of substrate of 0.63 eV, against a bar of 0.40 and 1.31 for predicting no change", "least_change_taken_as_resolved": "0.65 eV"}, "hole barrier": {"bar": "missed, with an error in a change of substrate of 0.80 eV, against a bar of 0.40 and 1.71 for predicting no change", "least_change_taken_as_resolved": "0.8 eV"}}, "failed": {"a barrier's change between two metals on one substrate": "an error of 0.44 eV, against a bar of 0.40 and 0.38 for predicting no change", "work of separation": "an error in a change of 1.04 J/m², against a bar of 0.45 and 0.54 for predicting no change"}}, "known_limit": "Against measurements of liquid metals on crystals with a gap, this method's works of separation did worse than predicting no change. They are those of ideal, clean faces, and can be many times the measured ones, above all on diamond, SiC and nitrides. Our DFT code often warns that a k-mesh, which is shifted off Γ, lacks the crystal's symmetry. For 107 bulk crystals with that warning, the HSE06 gaps were within 0.1 eV of VASP's. Its effect on the slabs is untested.", "warnings": ["Nothing tests how far the two crystals would react in time, or whether this interface could be grown. Other faces, endings or oxygen contents can give very different values."], "caution": "Some of these results are doubtful; see the notes after them.", "substrate": {"formula": "SiS2", "space_group": "Ibam", "lattice_lengths_A": [5.58, 9.494, 5.525], "face": "(100)", "cells_in_the_ending": 1, "outer_planes_before_relaxing": "S₂, Si₂ at 1.2 Å, S₂ at 2.3 Å, S₂ at 2.8 Å", "on_the_relaxed_bare_face": "each element's outermost atom lies at a depth of 0.0 Å for S and 1.2 Å for Si", "hse06_gap_eV": 3.88, "r2scan_rvv10_gap_without_spin_orbit_coupling_eV": 3.13, "spin_orbit_coupling_included": false, "bare_ionisation_energy_eV": 6.87, "bare_electron_affinity_eV": 3.0}, "film": {"formula": "PdCoO2", "space_group": "R-3m", "lattice_lengths_A": [2.817, 2.817, 17.74], "face": "(0001)", "cells_in_the_ending": 1, "outer_planes_before_relaxing": "Pd, O at 2.0 Å, Co at 3.0 Å", "on_the_relaxed_bare_face": "each element's outermost atom lies at a depth of 0.0 Å for Pd, 2.1 Å for O and 3.1 Å for Co", "note": "The lattice lengths are the unstrained crystal's, and the bare levels the strained film's.", "bare_work_function_eV": 4.67}, "fit": "8 cells of PdCoO₂(0001) on 1 of SiS₂(100), with [1-210] along [001], in 52.4 Å² and 106 atoms; the film is strained by −1.9% and −2.7% in the plane and +1.2% along its normal", "values": {"electron_barrier_eV": 2.18, "hole_barrier_eV": 1.7, "work_of_separation_J_per_m2": 2.28, "shortest_distance_across_A": 2.19, "interface_dipole_eV": -0.5}, "standard_errors": {}, "definitions": {"electron_barrier_eV": "The substrate's conduction edge less the Fermi level.", "hole_barrier_eV": "The Fermi level less the substrate's valence edge.", "work_of_separation_J_per_m2": "The energy to part the interface into two relaxed slabs, with the film still strained.", "shortest_distance_across_A": "The shortest distance between an atom of the substrate and one of the film.", "interface_dipole_eV": "How far joining raises the film's levels against the substrate's, from where a common vacuum level puts them."}, "search": ["the learned potential PET-MAD, with D3's dispersion, relaxed 32 placings of 2 pairs of endings, and has a work of separation of 2.07 J/m² for this one", "SiS₂ ends, before relaxing and in one cell of its face, in S₂, Si₂ at 1.2 Å, S₂ at 2.3 Å, S₂ at 2.8 Å", "PdCoO₂ ends, before relaxing and in one cell of its face, in Pd, O at 2.0 Å, Co at 3.0 Å"], "other_endings": [], "bonding": "shortest distance across 2.19 Å (Pd–Si, the film's atom first); contacts within 1.17 times their covalent radii and 0.7 Å of both atoms' shortest: Pd–Si 3.8 per nm² at 2.19–2.21 Å, Pd–S 9.5 per nm² at 2.31–2.37 Å", "structure": {"cell_A": [[5.525, 0.0, 0.0], [0.0, 9.494, 0.0], [0.0, 0.0, 44.8]], "symbols": "S S Si Si S S S S Si Si S S S S Si Si S S S S Si Si S S S S Si Si S S S S Si Si S S S S Si Si S S O Co O Pd O Co O Pd O Co O Pd O Co O Pd O Co O Pd O Co O Pd O Co O Pd O Co O Pd O Co O Pd O Co O Pd O Co O Pd O Co O Pd O Co O Pd O Co O Pd O Co O Pd O Co O Pd", "substrate_atoms": 42, "positions_from_the_learned_potential_A": [[2.78, 8.35, 7.11], [0.02, 1.13, 7.12], [1.4, 9.48, 8.27], [4.16, 9.48, 8.28], [2.78, 1.13, 9.43], [0.02, 8.33, 9.42], [0.01, 3.62, 9.97], [2.77, 5.87, 9.98], [4.15, 4.74, 11.15], [1.39, 4.74, 11.15], [0.01, 5.87, 12.32], [2.77, 3.61, 12.31], [2.76, 8.37, 12.78], [-0.0, 1.13, 12.78], [1.38, 0.0, 13.94], [4.14, 0.0, 13.94], [2.76, 1.13, 15.11], [-0.0, 8.37, 15.11], [-0.0, 3.62, 15.57], [2.76, 5.88, 15.57], [4.14, 4.75, 16.73], [1.38, 4.75, 16.73], [-0.0, 5.88, 17.9], [2.76, 3.62, 17.9], [2.76, 8.37, 18.36], [-0.0, 1.13, 18.36], [1.38, 0.0, 19.52], [4.14, 0.0, 19.52], [2.76, 1.13, 20.69], [-0.0, 8.37, 20.69], [5.45, 3.62, 21.17], [2.7, 5.93, 21.24], [4.08, 4.74, 22.36], [1.32, 4.74, 22.34], [5.48, 5.82, 23.56], [2.69, 3.59, 23.49], [5.41, 9.02, 24.28], [2.45, 0.86, 25.51], [4.62, 0.88, 25.73], [1.4, 8.42, 25.75], [5.02, 3.05, 25.78], [2.84, 6.77, 25.74], [2.22, 3.9, 37.69], [0.84, 3.12, 36.8], [4.99, 2.33, 35.78], [4.98, 2.32, 33.82], [4.98, 2.34, 31.83], [2.22, 3.91, 30.83], [0.87, 3.12, 29.84], [0.78, 3.12, 27.75], [0.84, 1.53, 37.69], [4.99, 0.74, 36.8], [3.61, 9.45, 35.78], [3.6, 9.44, 33.82], [3.59, 9.46, 31.84], [0.84, 1.55, 30.86], [4.99, 0.74, 29.94], [4.98, 0.69, 27.88], [4.99, 3.9, 37.69], [3.6, 3.12, 36.8], [2.22, 2.33, 35.78], [2.22, 2.32, 33.82], [2.22, 2.34, 31.83], [4.98, 3.91, 30.82], [3.57, 3.13, 29.84], [3.69, 3.14, 27.76], [3.6, 1.53, 37.69], [2.22, 0.74, 36.8], [0.84, 9.45, 35.78], [0.84, 9.44, 33.82], [0.85, 9.45, 31.85], [3.6, 1.55, 30.86], [2.22, 0.75, 29.86], [2.26, 0.81, 27.82], [2.22, 8.65, 37.69], [0.84, 7.86, 36.8], [4.99, 7.07, 35.78], [4.98, 7.07, 33.82], [4.97, 7.05, 31.83], [2.22, 8.66, 30.85], [0.82, 7.86, 29.92], [0.82, 7.95, 27.83], [0.84, 6.28, 37.69], [4.99, 5.49, 36.8], [3.61, 4.7, 35.78], [3.6, 4.7, 33.82], [3.6, 4.7, 31.81], [0.83, 6.27, 30.84], [4.98, 5.5, 29.86], [5.0, 5.51, 27.75], [4.99, 8.65, 37.69], [3.6, 7.86, 36.8], [2.22, 7.07, 35.78], [2.22, 7.07, 33.82], [2.22, 7.06, 31.82], [4.98, 8.66, 30.89], [3.62, 7.9, 29.86], [3.57, 7.8, 27.78], [3.6, 6.28, 37.69], [2.22, 5.49, 36.8], [0.84, 4.7, 35.78], [0.84, 4.7, 33.82], [0.83, 4.68, 31.82], [3.59, 6.28, 30.81], [2.2, 5.48, 29.82], [2.21, 5.6, 27.7]], "relaxed_positions_A": [[2.78, 8.35, 7.11], [0.02, 1.13, 7.12], [1.4, 9.48, 8.27], [4.16, 9.48, 8.28], [2.78, 1.13, 9.43], [0.02, 8.33, 9.42], [0.01, 3.62, 9.97], [2.77, 5.87, 9.98], [4.15, 4.74, 11.15], [1.39, 4.74, 11.15], [0.01, 5.87, 12.32], [2.77, 3.61, 12.31], [2.76, 8.37, 12.78], [0.0, 1.13, 12.78], [1.38, 0.0, 13.94], [4.14, 0.0, 13.94], [2.76, 1.13, 15.11], [0.0, 8.37, 15.11], [0.0, 3.62, 15.57], [2.76, 5.88, 15.57], [4.14, 4.75, 16.73], [1.38, 4.75, 16.73], [0.0, 5.88, 17.9], [2.76, 3.62, 17.9], [2.76, 8.37, 18.36], [0.0, 1.13, 18.36], [1.38, 0.0, 19.52], [4.14, 0.0, 19.52], [2.76, 1.13, 20.69], [0.0, 8.37, 20.69], [5.47, 3.61, 21.14], [2.73, 5.93, 21.2], [4.1, 4.74, 22.33], [1.34, 4.74, 22.31], [5.5, 5.83, 23.51], [2.71, 3.59, 23.45], [5.44, 9.04, 24.26], [2.46, 0.88, 25.52], [4.64, 0.9, 25.73], [1.42, 8.41, 25.75], [5.01, 3.09, 25.82], [2.9, 6.76, 25.77], [2.22, 3.91, 37.72], [0.84, 3.13, 36.82], [4.98, 2.34, 35.81], [4.98, 2.33, 33.84], [4.97, 2.34, 31.84], [2.21, 3.92, 30.84], [0.86, 3.13, 29.85], [0.76, 3.12, 27.77], [0.83, 1.54, 37.72], [4.98, 0.75, 36.82], [3.6, 9.46, 35.81], [3.6, 9.45, 33.84], [3.59, 9.46, 31.85], [0.84, 1.55, 30.87], [4.98, 0.75, 29.94], [4.97, 0.69, 27.88], [4.98, 3.91, 37.72], [3.6, 3.13, 36.82], [2.22, 2.34, 35.81], [2.21, 2.33, 33.84], [2.22, 2.35, 31.84], [4.98, 3.92, 30.83], [3.57, 3.14, 29.84], [3.69, 3.15, 27.78], [3.6, 1.54, 37.72], [2.22, 0.75, 36.82], [0.84, 9.46, 35.81], [0.83, 9.45, 33.84], [0.84, 9.45, 31.86], [3.59, 1.55, 30.86], [2.21, 0.76, 29.87], [2.26, 0.82, 27.82], [2.22, 8.66, 37.72], [0.84, 7.87, 36.82], [4.98, 7.08, 35.81], [4.98, 7.08, 33.84], [4.97, 7.05, 31.85], [2.21, 8.66, 30.86], [0.82, 7.87, 29.92], [0.82, 7.97, 27.82], [0.83, 6.29, 37.72], [4.98, 5.5, 36.82], [3.6, 4.71, 35.81], [3.6, 4.71, 33.84], [3.6, 4.71, 31.83], [0.83, 6.28, 30.85], [4.98, 5.51, 29.85], [5.0, 5.53, 27.72], [4.98, 8.66, 37.72], [3.6, 7.87, 36.82], [2.22, 7.08, 35.81], [2.21, 7.08, 33.84], [2.22, 7.07, 31.84], [4.98, 8.66, 30.89], [3.61, 7.9, 29.86], [3.56, 7.82, 27.79], [3.6, 6.29, 37.72], [2.22, 5.5, 36.82], [0.84, 4.71, 35.81], [0.83, 4.71, 33.84], [0.83, 4.69, 31.83], [3.59, 6.29, 30.82], [2.19, 5.49, 29.82], [2.21, 5.62, 27.72]], "largest_force_eV_per_A": 0.013}, "notes_on_the_results": {"warnings": ["The joined cell has rearranged, moving an atom of Si in SiS₂ by 3.4 Å, and another search could end elsewhere.", "The crystals have begun to react or mix, and the values include that. These atoms have lost at least half of their shortest bonds to their own crystal, and are bonded to the other: 2 S of SiS₂ (from Si to Pd)."]}, "run_times": ["structure search with the learned potential PET-MAD and D3 (106 atoms): 288 s on 16 vCPUs (AMD EPYC).", "r²SCAN+rVV10 potentials and edges of a bulk crystal in our DFT code (6 atoms): 4 s on 16 vCPUs (AMD EPYC).", "HSE06 band edges of a bulk crystal in our DFT code (6 atoms): 7 s on 16 vCPUs (AMD EPYC).", "r²SCAN+rVV10 relaxation of a slab in our DFT code, 3 runs (42 to 106 atoms): 108 to 415 s each on 16 vCPUs (Intel Xeon).", "r²SCAN+rVV10 single point of a slab in our DFT code, 3 runs (42 to 106 atoms): 44 to 353 s each on 16 vCPUs (Intel Xeon)."]}